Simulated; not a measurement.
{"film": "amorphous InGaZnO₄ (cooled at 270 K/ps)", "defect": "a doubly ionised oxygen vacancy", "series": "Oxygen vacancies in whole cells of amorphous In–Ga–Zn oxides, from film to film", "method": "Plane-wave PAW DFT in our DFT code, at the one k-point (¼, ¼, ¼) and at the film's own fixed lattice. r²SCAN found the structures, with the middle of a smooth cutoff at 330 eV in the searches and then at 540 eV. HSE06, DD-PBE0 and HISS are single points at those structures, at 510 eV. DD-PBE0 has 1/ε∞ = 0.279 of exact exchange, by the film's calculated ε∞, and HISS is a double range-separated hybrid. An even number of electrons was relaxed without spin, and then tested for a lower magnetic state in r²SCAN, but not in the hybrids. \"HSE06, relaxed\" has each structure converged again in HSE06. The search alone was at the k-point (½, ½, ½). A site is named by the metals about its O in the perfect film. A vacancy's site is the O's place that is left over when all O are matched to those by the least movement. The vacancy was relaxed at every O, and again with each near O halfway into it. Further starts came from a learned potential, which relaxed nine hard shakes at every O, and annealed the 16 lowest sites for 16 ps at up to 900 K. The neutral vacancy was relaxed at every O and about the lowest ionised forms, with metals drawn together, but had no anneal of its own, which may raise the level. A neutral form counts only if it keeps its electrons, though one that gives them to the conduction band may lie lower. A minimum or a hop wasn't kept if its atoms that move over 0.5 Å (16 or more, for a neutral form) form a chain across the cell, and so join their own images. A glass can relax for good when it's disturbed. So at low or limiting minima the defect was undone and the film relaxed, and any gain of over 0.05 eV was added back there, and at each minimum that is nearer to that film than to the first. That test can miss a gain, so a low site may still owe some of its depth to one. It can also find a gain that a form hadn't taken, which puts that form too high. A vacancy's O was put back in its own place and in other holes, 24 of them for the lowest sites. Hops between those minima were then tried in rounds, the likeliest to carry the flow first, by nudged elastic bands, and each saddle was converged and relaxed down both sides. It gets the lesser of their gains, and lies no lower than either. A converged elastic band also joins its own ends, at its top, and a low one that failed to was run longer, with twice the images. A band can step over a narrow saddle or a gain, or pass through a minimum or a hop that spans the cell, and so may join its ends too low. A minimum's chain across the cell was counted from the first film. But once the search had ended, up to two refused minima of charge +2 were tested further, if they lay over 0.05 eV under the lowest and had no chain as counted from a film that had relaxed for good. Each was kept if it stayed that low after more tests for a gain, and also after allowing for its change against plain vacancies in a cell four times as large. A gain that those tests found was also added back at any kept minimum that is nearer to its film than to every earlier one. The long-range barrier is the top of the lowest way that was found from a site to its own periodic image, over the cell's lowest site, without the zero-point energy. The diffusivity D is that of one defect in equilibrium on the whole periodic network, as the mean of three axes. The search aims at the lowest way in any direction, so D is often that of one channel, which repeats from cell to cell. Rates are from harmonic transition-state theory with quantum modes and no thermal expansion, times Skodje and Truhlar's tunnelling factor for a parabolic barrier. A prefactor is one saddle's rate divided by exp(−barrier/kT), so it includes the zero-point energy, which the barrier leaves out. Every method's rate has r²SCAN's prefactor, in which any other mode within 15 cm⁻¹ of zero counts as 15. The modes are the whole cell's, at the search's settings. A site's share of the time includes its vibrations' free energy, and a rate from the lowest site counts only for that site's share. Only the sites and saddles that matter most were converged at 540 eV, and have their own hybrids and modes. The rest keep the search's energies, moved as those moved on average, though a hybrid can reorder them by a few tenths of an eV. A linear fit of ours, of the hybrids' energies to interatomic distances, then picked any further minima of charge +2 that a hybrid might put under the lowest, and up to three of those were converged too. One was passed over if it lay in another relaxed film, or if its own or a neighbour's undoing showed a gain in r²SCAN, or by that fit one of over half its depth in a hybrid. No value is the fit's. It also picked saddles to converge, where their assumed heights made a hybrid's way across seem too low or too high. A step's free energy is never taken as lower than that of either end. Where unconverged minima more than halved D in that way, the weightiest were converged too. A missed hop would make D too low, and a missed deeper site too high. A real film also has rarer and deeper sites than one cell, and other defects that trap, so fewer defects should move more slowly there. A formation energy has the Fermi level at the same method's conduction edge, with the atoms at rest, counts O from ½O₂ and H from ½H₂, and has Kumagai and Oba's correction for a charge's images, as the mean over the cell's converged structures at that charge. The level is the Fermi level at which the lowest forms that were found at the two charges tie, wherever they lie in the cell. It's counted from that edge, so one in the gap is negative. D is the vacancy's, as the net flow of O that it carries, and not a tracer's. D at the edge is for the Fermi level at the conduction edge, if the ionised vacancy freely becomes the cell's lowest neutral one, which is assumed not to move. That one's hops would raise it, and a lower neutral form would lower it. It leaves out the charge +1, and the change in vibrations between those two. In, Ga and Zn count as bonded to O within 2.65, 2.35 and 2.5 Å, and to H within 2.45, 2.2 and 2.25. A bond to O is broken or made if it passes that by 0.15 Å on both sides.", "film's_making": "The film is modelled by 8 cubic, periodic and stoichiometric cells of 168 atoms, with no surface and no hydrogen of their own. A learned potential cooled each from a melt, at 270 K/ps from 1,900 to 700 K, at no pressure. r²SCAN relaxed the cells to zero pressure, though a cube keeps a shear stress of about 1 GPa, and aged them: it put a vacancy (neutral, and +2) or a proton at each O, or a hydride beside each metal atom, relaxed, undid that and relaxed again, and kept any form that was over 0.04 eV lower with no O–O or metal–metal bond. A wider search can still find lower ones. A sputtered or ALD film isn't made so, and its structure may differ.", "known_errors": "An ionised vacancy's change fills much of so small a cell, so one cell's figures are rough. In six cells of different compositions, r²SCAN's search went on with more starts at every O, about 65% more hops and a longer anneal at 1,000 K. That found a lower way across in three, by 0.10 to 0.32 eV, and moved the barrier by 0.13 eV (root mean square; 9%) and D at 300 °C by 0.9 of a decade. In 12 cells the lowest site and the two weightiest saddles were converged again in a cell eight times as large, in r²SCAN at the lower cutoff and with no new search. The heights of 19 saddles moved by 0.27 eV (root mean square; 19% of the mean barrier), and by up to 0.8, while 5 didn't converge. None of those cells was of lowered density. A minimum that is nearer to several relaxed films than to the first takes the greatest of their gains, which may be too much. At the search's own sites every method takes r²SCAN's gain, which the lowest has in about a third of the cells. Some of a site's depth in a hybrid may be a gain of the film's that r²SCAN lacks. The remaining tests were of single hops in such films. At the full cutoff and with opposite finite differences, 12 hops' r²SCAN prefactors moved by 0.08 of a decade (root mean square; 20%), but the harmonic approximation itself wasn't tested. At the same structures, 31 r²SCAN barriers differed in VASP by 0.05 eV (root mean square; 6%). Against the RPA at the same structures, 36 barriers of defects with H were on average 12% lower in r²SCAN, and 7 to 8% in HSE06 and DD-PBE0, while HISS's scattered by 12%. For 24 of bare vacancies, the root mean square difference was 5% in HSE06 and DD-PBE0, 10% in r²SCAN and 14% in HISS.", "lab_check": "We found no measured barrier or rate that is known to be this defect's, so these values are unchecked. Models of films' anneals and transistors' drift that were built on like calculations have missed their tests against measurements.", "cell": {"name": "cell 6", "atoms": "In24 Ga24 Zn24 O96", "side_Å": 12.91, "film's_density_g/cm³": 5.75, "defects_per_cm³": "5e+20"}, "search": "714 relaxations and 630 tried hops gave 742 minima and 396 saddles that were kept. Of those, 6 sites and 15 tops were converged at 540 eV and kept, which in r²SCAN at 300 °C have 96% of the defect's time and 59% of the resistance. The main ones are given.", "lowest_sites": [{"site": "O 122 (In2Zn2)", "film's_change": {"furthest_move": "O by 1.09 Å", "move_over_0.5_Å": "7 O, 3 Zn and 2 In", "bonds_broken": "4 In–O and 2 Zn–O", "bonds_made": "2 In–O, 1 Ga–O and 3 Zn–O"}, "over_the_lowest_eV": {"r²SCAN": 0.0, "HSE06": 0.0, "DD-PBE0": 0.0, "HISS": 0.0, "HSE06, relaxed": 0.0}, "share_of_the_defect's_time_in_r²SCAN": {"100 °C": "87%", "400 °C": "48%"}}, {"site": "O 122 (In2Zn2)", "film's_change": {"furthest_move": "O by 1.04 Å", "move_over_0.5_Å": "3 O, 2 In and 3 Zn", "bonds_broken": "4 In–O and 1 Zn–O", "bonds_made": "4 In–O and 4 Zn–O"}, "over_the_lowest_eV": {"r²SCAN": 0.09, "HSE06": 0.09, "DD-PBE0": 0.09, "HISS": 0.06, "HSE06, relaxed": 0.09}, "share_of_the_defect's_time_in_r²SCAN": {"100 °C": "3%", "400 °C": "6%"}}], "lowest_way_across_in_r²SCAN": {"steps": 20, "sites": "O 122 (In2Zn2), O 155 (InGaZn), O 154 (Ga2Zn), O 117 (Ga3), O 139 (Ga2Zn2), O 129 (In2GaZn), O 89 (In3Zn), O 122 (In2Zn2)"}, "limiting_steps": [{"step": "O moves into the vacancy", "top": "a saddle", "sites": ["In2Zn2", "In3Zn"], "O_moves_Å": 2.5, "film's_change": {"furthest_move": "O by 2.50 Å", "move_over_0.5_Å": "6 O, 3 Zn and 1 In", "bonds_broken": "2 In–O and 5 Zn–O", "bonds_made": "3 In–O, 1 Ga–O and 3 Zn–O"}, "moving_O's_metals": "Zn at 1.91 Å (4 O), In at 2.05 Å (5 O), In at 2.22 Å (5 O)", "atoms_within_3.5_Å_of_the_moving_O_xyz": "O 0.00 0.00 0.00; Zn 1.62 0.81 0.60; In -1.12 -1.28 1.14; In 0.75 -1.49 -1.46; O 1.48 0.33 -2.20; O -1.11 -2.34 -0.75; Zn -0.17 1.38 -2.33; In -1.14 2.22 1.15; O -1.90 0.80 -1.86; O -1.16 0.36 2.54; O 0.92 2.61 0.96; O 2.66 -1.21 -0.46; O 2.09 0.17 2.37; Ga -2.67 -0.89 -1.48; O -3.21 -1.20 0.39", "imaginary_wavenumber_cm⁻¹": 55, "over_the_lowest_site_eV": {"r²SCAN": 1.38, "HSE06": 1.38, "DD-PBE0": 1.39, "HISS": 1.43, "HSE06, relaxed": 1.28}, "prefactor_from_r²SCAN's_lowest_site_THz": {"100 °C": 65.0, "200 °C": 65.0, "300 °C": 66.0, "400 °C": 66.0}, "share_of_the_network's_resistance_in_r²SCAN": {"100 °C": "57%", "400 °C": "33%"}, "sets_the_barrier_in": ["HSE06, relaxed"]}, {"step": "O moves into the vacancy", "top": "a saddle", "sites": ["In3Zn", "In2Zn2"], "O_moves_Å": 2.5, "film's_change": {"furthest_move": "O by 2.50 Å", "move_over_0.5_Å": "6 O, 3 Zn and 1 In", "bonds_broken": "3 In–O, 1 Ga–O and 3 Zn–O", "bonds_made": "2 In–O and 5 Zn–O"}, "moving_O's_metals": "Zn at 1.89 Å (4 O), In at 2.05 Å (5 O), In at 2.13 Å (5 O), Zn at 2.44 Å (4 O)", "atoms_within_3.5_Å_of_the_moving_O_xyz": "O 0.00 0.00 0.00; Zn 1.38 1.08 0.71; In -1.36 -1.05 1.11; In 0.60 -1.40 -1.49; Zn -0.37 1.52 -1.87; O 1.23 0.49 -2.21; O -1.41 -2.12 -0.79; O -1.38 0.66 2.40; O -2.14 0.95 -1.73; O 2.58 -1.22 -0.61; O 1.84 0.33 2.41; O 0.59 2.82 1.00; In -1.49 2.57 1.28; Ga -2.91 -0.76 -1.47; In 2.80 -1.51 1.43", "imaginary_wavenumber_cm⁻¹": 67, "over_the_lowest_site_eV": {"r²SCAN": 1.33, "HSE06": 1.28, "DD-PBE0": 1.28, "HISS": 1.26, "HSE06, relaxed": 1.28}, "prefactor_from_r²SCAN's_lowest_site_THz": {"100 °C": 2.9, "200 °C": 3.3, "300 °C": 3.5, "400 °C": 3.6}, "share_of_the_network's_resistance_in_r²SCAN": {"100 °C": "12%", "400 °C": "4%"}, "sets_the_barrier_in": ["r²SCAN", "HSE06"]}, {"step": "O moves into the vacancy", "top": "a saddle", "sites": ["In2Zn2", "InZn3"], "O_moves_Å": 1.84, "film's_change": {"furthest_move": "O by 1.84 Å", "move_over_0.5_Å": "5 O and 4 Zn", "bonds_broken": "2 In–O and 4 Zn–O", "bonds_made": "3 In–O and 3 Zn–O"}, "moving_O's_metals": "In at 2.06 Å (4 O), In at 2.19 Å (6 O), In at 2.47 Å (7 O)", "atoms_within_3.5_Å_of_the_moving_O_xyz": "O 0.00 0.00 0.00; In 1.62 1.13 0.58; In -0.19 0.42 -2.14; In 0.32 -2.38 -0.59; O -1.30 -1.36 -1.68; Ga -2.40 -1.43 -0.17; O 2.22 0.89 -1.47; O -1.39 -2.39 1.06; O 2.42 -1.76 -0.02; Zn -1.20 2.72 -0.30; O 0.08 2.50 -1.70; O -0.82 -0.02 3.00; Zn -2.39 0.78 2.13; O -3.35 -0.22 0.80; O 2.71 0.18 2.15", "imaginary_wavenumber_cm⁻¹": 108, "over_the_lowest_site_eV": {"r²SCAN": 1.45, "HSE06": 1.63, "DD-PBE0": 1.71, "HISS": 2.05, "HSE06, relaxed": 1.62}, "prefactor_from_r²SCAN's_lowest_site_THz": {"100 °C": 1100.0, "200 °C": 760.0, "300 °C": 600.0, "400 °C": 520.0}, "share_of_the_network's_resistance_in_r²SCAN": {"100 °C": "2%", "400 °C": "8%"}}, {"step": "the film rearranges about the defect", "top": "a saddle", "sites": ["In3Zn"], "O_moves_Å": 1.59, "film's_change": {"furthest_move": "O by 1.59 Å", "move_over_0.5_Å": "3 O and 2 Zn", "bonds_broken": "1 In–O and 3 Zn–O", "bonds_made": "1 Ga–O and 4 Zn–O"}, "moving_O's_metals": "Zn at 1.97 Å (5 O), In at 2.04 Å (5 O), In at 2.05 Å (6 O)", "atoms_within_3.5_Å_of_the_moving_O_xyz": "O 0.00 0.00 0.00; Zn -1.62 0.20 -1.11; In 2.01 0.35 0.12; In -0.34 -1.86 0.80; O 0.89 2.34 -0.63; O -2.14 -1.62 -0.50; O -2.54 0.59 1.17; O 2.11 -1.36 1.47; O 0.81 -0.08 -2.84; O 0.67 -2.86 -0.87; Zn -1.37 0.41 2.72; Zn -0.35 2.93 0.87; O -0.35 -1.16 2.84; O -1.66 1.51 -2.46; In 0.30 -1.99 -2.67; In 0.38 1.94 -2.73; O 2.45 1.57 1.83", "imaginary_wavenumber_cm⁻¹": 67, "over_the_lowest_site_eV": {"r²SCAN": 1.26, "HSE06": 1.27, "DD-PBE0": 1.28, "HISS": 1.26, "HSE06, relaxed": 1.26}, "prefactor_from_r²SCAN's_lowest_site_THz": {"100 °C": 260.0, "200 °C": 280.0, "300 °C": 280.0, "400 °C": 290.0}, "share_of_the_network's_resistance_in_r²SCAN": {"100 °C": "1%", "400 °C": "2%"}, "sets_the_barrier_in": ["DD-PBE0"]}, {"step": "O moves into the vacancy", "top": "a saddle", "sites": ["In2Zn2", "InGaZn"], "O_moves_Å": 1.67, "film's_change": {"furthest_move": "O by 1.67 Å", "move_over_0.5_Å": "3 O and 1 Zn", "bonds_broken": "1 In–O and 1 Zn–O", "bonds_made": "1 In–O"}, "moving_O's_metals": "Zn at 1.88 Å (4 O), In at 1.99 Å (5 O), In at 2.37 Å (6 O)", "atoms_within_3.5_Å_of_the_moving_O_xyz": "O 0.00 0.00 0.00; Zn -1.25 0.69 -1.22; In 0.58 -1.11 1.55; In 1.14 -1.09 -1.77; O 1.73 0.91 -1.59; O 1.55 -2.20 -0.06; In 2.60 1.16 0.42; O -0.94 -0.85 -2.63; O -1.69 1.53 1.83; O -3.13 0.52 -0.70; O -0.86 2.32 -2.15; O 2.73 -0.59 1.89; Ga -3.21 0.77 1.07; O 0.54 -0.17 3.43; O -0.66 -2.65 2.17", "imaginary_wavenumber_cm⁻¹": 96, "over_the_lowest_site_eV": {"r²SCAN": 1.22, "HSE06": 1.22, "DD-PBE0": 1.22, "HISS": 1.26, "HSE06, relaxed": 1.22}, "prefactor_from_r²SCAN's_lowest_site_THz": {"100 °C": 9.5, "200 °C": 9.9, "300 °C": 10.0, "400 °C": 10.0}, "share_of_the_network's_resistance_in_r²SCAN": {"100 °C": "0%", "400 °C": "0%"}, "sets_the_barrier_in": ["HISS"]}], "long-range_barrier_eV": {"r²SCAN": 1.33, "HSE06": 1.28, "DD-PBE0": 1.28, "HISS": 1.26, "HSE06, relaxed": 1.28}, "its_range_across_methods": {"eV": 0.06, "percent_of_their_mean": 5}, "that_barrier_plus_the_lowest_site's_formation_energy_eV": {"r²SCAN": 3.21, "HSE06": 3.23, "DD-PBE0": 4.07, "HISS": 4.08, "HSE06, relaxed": 3.31}, "plainly_relaxed_vacancies_over_the_lowest_site_in_r²SCAN_eV": {"least": 0.13, "median": 1.61}, "level_(+2/0)_between_the_lowest_forms,_from_the_conduction_edge_eV": {"r²SCAN": 0.34, "HSE06": 0.18, "DD-PBE0": -0.21, "HISS": -0.12, "HSE06, relaxed": 0.15}, "diffusivity": {"100 °C": {"log10_of_D_in_cm²/s": {"r²SCAN": -18.9, "HSE06": -18.9, "DD-PBE0": -18.9, "HISS": -19.3, "HSE06, relaxed": -18.1}, "range_in_decades": 1.2, "log10_of_D_at_the_edge": {"r²SCAN": -18.9, "HSE06": -18.9, "DD-PBE0": -24.6, "HISS": -22.1, "HSE06, relaxed": -18.1}}, "200 °C": {"log10_of_D_in_cm²/s": {"r²SCAN": -15.0, "HSE06": -15.1, "DD-PBE0": -15.2, "HISS": -15.6, "HSE06, relaxed": -14.6}, "range_in_decades": 1.1, "log10_of_D_at_the_edge": {"r²SCAN": -15.0, "HSE06": -15.1, "DD-PBE0": -19.6, "HISS": -17.7, "HSE06, relaxed": -14.6}}, "300 °C": {"log10_of_D_in_cm²/s": {"r²SCAN": -12.5, "HSE06": -12.7, "DD-PBE0": -12.8, "HISS": -13.2, "HSE06, relaxed": -12.3}, "range_in_decades": 0.9, "log10_of_D_at_the_edge": {"r²SCAN": -12.5, "HSE06": -12.7, "HSE06, relaxed": -12.3}}, "400 °C": {"log10_of_D_in_cm²/s": {"r²SCAN": -10.8, "HSE06": -11.0, "DD-PBE0": -11.1, "HISS": -11.5, "HSE06, relaxed": -10.7}, "range_in_decades": 0.8, "log10_of_D_at_the_edge": {"r²SCAN": -10.8, "HSE06": -11.0, "DD-PBE0": -14.0, "HISS": -12.8, "HSE06, relaxed": -10.7}}}, "Arrhenius_fit_of_D": {"activation_energy_eV": {"r²SCAN": 1.35, "HSE06": 1.31, "DD-PBE0": 1.3, "HISS": 1.29, "HSE06, relaxed": 1.22}, "log10_of_D0_in_cm²/s": {"r²SCAN": -0.6, "HSE06": -1.2, "DD-PBE0": -1.4, "HISS": -1.8, "HSE06, relaxed": -1.6}}, "notes": ["The defect was undone at 84 minima of charge +2, and gains of up to 0.48 eV were added back at 170 of all 742."], "run_times": ["rough r²SCAN relaxations of a search, in our DFT code, 281 runs (168 atoms): 30 to 1,677 s each on 4 vCPUs (AMD EPYC, Intel Xeon).", "rough r²SCAN searches for saddles, from guesses or nudged elastic bands, with their descents, in our DFT code, 234 runs (167 atoms): 352 to 5,418 s each on 4 vCPUs (AMD EPYC, Intel Xeon).", "rough r²SCAN nudged elastic bands with twice the images, and their saddles and descents, in our DFT code, 2 runs (167 atoms): 1,371 to 2,289 s each on 8 vCPUs (AMD EPYC).", "r²SCAN relaxation and single point, in our DFT code, 6 runs (167 atoms): 164 to 566 s each on 8 vCPUs (AMD EPYC, Intel Xeon).", "single points in HSE06, DD-PBE0, HISS, with the search for lower states, in our DFT code, 21 runs (167 atoms): 38 to 71 s each on one H100.", "HSE06 relaxation and single point, in our DFT code, 6 runs (167 atoms): 22 to 34 s each on one H100.", "the whole cell's rough r²SCAN force constants, by finite differences, in our DFT code, 11 runs (167 atoms): 6,435 to 16,303 s each on 4 vCPUs (AMD EPYC, Intel Xeon).", "the whole cell's rough r²SCAN force constants, by finite differences, in our DFT code, 10 runs (167 atoms): 133 to 273 s each on one H100.", "r²SCAN saddle search and single point, in our DFT code, 15 runs (167 atoms): 182 to 621 s each on 8 vCPUs (AMD EPYC, Intel Xeon).", "HSE06 saddle search and single point, in our DFT code, 13 runs (167 atoms): 30 to 84 s each on one H100.", "HSE06 saddle search and single point, in our DFT code, 2 runs (167 atoms): 667 to 756 s each on 16 vCPUs (AMD EPYC).", "the molecule O₂ in each method, in our DFT code (2 atoms): 69 s on one H200."]}